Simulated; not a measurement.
{"formula": "MgAu2F12", "space_group": "C2/c", "property": "effective masses", "method": {"name": "r²SCAN without spin–orbit coupling or phonons, as the bare bands' conductivity masses, averaged over each edge's carriers at 300 K", "program": "The DFT code and BoltzTraP2 26.3.1"}, "notes": ["A carrier's mass is the harmonic mean over directions.", "The distance to the next band is the least at one k-point, among the states within 0.1 eV of the edge.", "Coordinates of k are in the reciprocal axes of the conventional cell.", "The remaining notes are on the crystal's structure and ground state.", "In our tests on compounds of Rh, Ir, Pd, Pt or Au with oxygen or a halogen, the gap in r²SCAN was typically 30 to 50% narrower than HSE06's, which may itself be too wide."], "caution": "Some of these results are doubtful; see the notes after them.", "structure": {"cell": {"a": 10.528, "b": 8.468, "c": 9.823, "beta": 117.09}, "sites": [["Mg", "4e", 0, 0.1655, 0.25], ["Au", "8f", 0.2486, 0.0011, 0.6231], ["F", "8f", 0.1252, 0.1582, 0.4771], ["F", "8f", 0.1258, -0.0019, 0.7238], ["F", "8f", 0.1327, 0.3501, 0.7369], ["F", "8f", 0.1314, 0.333, 0.2414], ["F", "8f", 0.1326, 0.158, 0.9922], ["F", "8f", 0.1339, 0.4956, 0.4745]], "relaxed_in": "r²SCAN", "starting_structure": "a guess, made by putting other elements into another crystal's structure, and relaxing or resizing it with learned potentials"}, "values": {"electron_mass_mₑ": 4.6, "electron_masses_by_direction_mₑ": {"at 5° from the normal to the bc plane": 2.9, "at 5° from c": 6.3, "along b": 7.0}, "electron_density_of_states_mass_mₑ": 10, "effective_density_of_conduction_states_at_300_K_per_cm3": 8.5e+20, "conduction_bottom_at": "zone-boundary point k = (0.5, 0.5, 0)", "distance_to_the_next_conduction_band_eV": 0.0, "hole_mass_mₑ": 7.4, "hole_masses_by_direction_mₑ": {"at 6° from the normal to the bc plane": 4.2, "at 6° from c": 8.3, "along b": 22}, "hole_density_of_states_mass_mₑ": 14, "effective_density_of_valence_states_at_300_K_per_cm3": 1.3e+21, "valence_top_at": "zone-boundary point k = (0.5, 0.5, 0)", "distance_to_the_next_valence_band_eV": 0.0}, "ground_state": {"method": "r²SCAN", "program": "dft", "energy_above_hull_meV_per_atom": 0, "magnetic_order": "none"}, "notes_on_the_results": {"notes": ["The gap of these bands, 2.46 eV, is well under HSE06's with spin–orbit coupling, 4.12, so their edges may be other states than the real ones, or have other shapes."], "on_the_method": {"known_error": "We have no test on bands as narrow as its electrons' and holes', whose masses depend strongly on the functional, and whose real carriers often hop as small polarons."}}, "run_times": {"this_property": ["r²SCAN single point with band energies, 5 runs (30 atoms, 36 k-points): from 12 s (bands at 44 k-points) to 44 s (bands at 320 k-points) on 16 vCPUs (AMD EPYC), summing to 2.5 min.", "BoltzTraP2, band interpolation and Boltzmann transport (30 atoms, 19 bands, 569 irreducible k-points): 10 s on 4 vCPUs (AMD EPYC).", "Together these used 40 vCPU-minutes."]}}